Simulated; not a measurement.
{"series": "Adsorption of SiH4 on layered materials", "what_changes": "the material", "about": "These values are gathered from the members' own records, and the series may have further members that aren't given here. A pair of members is compared in the methods that have both. The methods disagree on it if two put it in opposite orders, each by more than any stated margin, and it's otherwise too close to tell if one is within that margin. Signs are counted likewise. A percentage is null where the mean size is within the margin. Agreement between methods doesn't show that they're right.", "quantities": [{"quantity": "adsorption energy, in eV", "methods_and_checks": ["Plane-wave PAW DFT, with one adsorbate in a periodic slab's cell. A learned potential proposed the poses, r²SCAN+rVV10 relaxed the best, and the other functionals took its lowest structure, which they relaxed again on metals and left as it was elsewhere, so another form may be lower in them. Each value is for the lowest structure found in which the adsorbate stays whole, counted from the clean slab and the free adsorbate, and is negative for binding. A member that reacted in every start, or in effect in its lowest structure, is missing. Reactions weren't searched for and no barrier was calculated, so a member with no remark on a lower product may be only metastable too. Members can also differ in their cell, as each one's coverage shows, and unlike surfaces in their slab's thickness and in how fully they're ended."], "members": [{"member": "a free sheet of graphene", "note": "0.8 per nm²; no bond to the surface; its class is unchecked against measurements", "r²SCAN+rVV10": -0.21, "rev-vdW-DF2": -0.21, "RPBE-D3": -0.2}, {"member": "graphite(0001)", "note": "0.8 per nm²; no bond to the surface; its class is unchecked against measurements", "r²SCAN+rVV10": -0.23, "rev-vdW-DF2": -0.23, "RPBE-D3": -0.22}, {"member": "a free monolayer of MoS₂", "note": "0.7 per nm²; no bond to the surface; its class is unchecked against measurements", "r²SCAN+rVV10": -0.18, "rev-vdW-DF2": -0.19, "RPBE-D3": -0.22, "HSE06-D3": -0.31, "ωB97M-V": -0.23}, {"member": "a free monolayer of MoSe₂", "note": "0.7 per nm²; no bond to the surface; its class is unchecked against measurements", "r²SCAN+rVV10": -0.18, "rev-vdW-DF2": -0.18, "RPBE-D3": -0.22, "HSE06-D3": -0.31, "ωB97M-V": -0.23}, {"member": "a free monolayer of WS₂", "note": "0.7 per nm²; no bond to the surface; its class is unchecked against measurements", "r²SCAN+rVV10": -0.18, "rev-vdW-DF2": -0.19, "RPBE-D3": -0.22, "HSE06-D3": -0.32, "ωB97M-V": -0.23}, {"member": "a free monolayer of WSe₂", "note": "0.7 per nm²; no bond to the surface; its class is unchecked against measurements", "r²SCAN+rVV10": -0.18, "rev-vdW-DF2": -0.18, "RPBE-D3": -0.23, "HSE06-D3": -0.33, "ωB97M-V": -0.23}], "agreement": {"margin": 0.05, "all methods": {"on_each_member's_sign": {"agree": 6, "disagree": 0}, "on_each_pair's_order": {"agree": 0, "disagree": 0, "too_close_to_tell": 15}}, "rev-vdW-DF2 against r²SCAN+rVV10": {"on_each_member's_sign": {"agree": 6, "disagree": 0}, "on_each_pair's_order": {"agree": 0, "disagree": 0, "too_close_to_tell": 15}, "mean_difference": -0.00333, "mean_absolute_difference_as_percent_of_the_mean_size": 1.7, "mean_absolute_difference_in_changes_between_members_as_percent_of_their_mean_size": null}, "RPBE-D3 against r²SCAN+rVV10": {"on_each_member's_sign": {"agree": 6, "disagree": 0}, "on_each_pair's_order": {"agree": 0, "disagree": 0, "too_close_to_tell": 15}, "mean_difference": -0.025, "mean_absolute_difference_as_percent_of_the_mean_size": 16.4, "mean_absolute_difference_in_changes_between_members_as_percent_of_their_mean_size": null}, "HSE06-D3 against r²SCAN+rVV10": {"on_each_member's_sign": {"agree": 4, "disagree": 0}, "on_each_pair's_order": {"agree": 0, "disagree": 0, "too_close_to_tell": 6}, "mean_difference": -0.138, "mean_absolute_difference_as_percent_of_the_mean_size": 76.4, "mean_absolute_difference_in_changes_between_members_as_percent_of_their_mean_size": null}, "ωB97M-V against r²SCAN+rVV10": {"on_each_member's_sign": {"agree": 4, "disagree": 0}, "on_each_pair's_order": {"agree": 0, "disagree": 0, "too_close_to_tell": 6}, "mean_difference": -0.05, "mean_absolute_difference_as_percent_of_the_mean_size": 27.8, "mean_absolute_difference_in_changes_between_members_as_percent_of_their_mean_size": null}}}]}